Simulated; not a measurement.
{"reaction": "Ru(cymene) + Si(OH)4 → RuH(OSi(OH)3)(cymene)", "site": "Si(OH)4 stands for a silanol, in a model with no Si–H. The surface is silica.", "fragment": "Ru(cymene) is a fragment of the precursor Ru(cymene)(chd), and the cost of making it is left out.", "what": "Oxidative addition. It breaks H–O, and makes Ru–H and Ru–O.", "abbreviations": {"cymene": "p-cymene, C10H14", "chd": "1,3-cyclohexadiene, C6H8"}, "about": "In area-selective deposition, unwanted growth often starts at a few sites or flaws of the surface that should stay bare. This is one first reaction at such a site, of a precursor, a fragment of one, an inhibitor, a co-reactant or a by-product. The second reactant is a small molecule that stands for one site of a surface, and its other groups only cap the bonds that would go on into the solid. It's free in the gas, so it lacks the solid's stiffness, crowding and neighbouring sites, and a cap that bends round and binds can set a value or a trend. Each molecule is taken as a monomer, though some dimerise, as many of Al's do. The entropies and rates are those of two free molecules, so they don't give a chance of sticking to a surface. The reaction was listed by rule, so the same pair may react faster in another way, and its molecules may never have been made. A complex may be held by a cap, and needn't be the lowest. Formulas show which atoms were joined at the start, and no multiple bonds.", "method": {"program": "PySCF 2.15.1, in Gaussian basis sets with density fitting. Elements beyond Kr have scalar-relativistic core potentials, and lighter ones no relativity.", "search": "The learned potential OrbMol-v2 searched each molecule's shapes, conformers and spins. It sought the path from random guesses with the bonds half made, and by drawing the free molecules together, and followed each saddle down on both sides. Isomers of one complex are taken to interconvert freely.", "structures": "The lowest few forms of each molecule and the lowest path's saddles were relaxed in ωB97X-D3(BJ), in def2-TZVP with def2-SVP on C and H. So were that path's intermediates, and the reactants' complex and the deepest one where the potential binds them by over 34 kJ/mol, in one whole spin. That functional also gave the harmonic vibrations (by finite differences), the dipoles, the Mayer bond orders and the Hirshfeld charges, whose free atoms are spherical, spin-restricted Hartree–Fock ones. A structure that is marked as repeated is ωB97X-V's instead, as are its vibrations.", "energies": "Single points on those structures in def2-TZVPD, with no counterpoise correction. ωB97M-V is the main method, and each molecule has the spin that is lowest in it. Open shells are unrestricted, and so is a singlet saddle, pair's complex or molecule with a partly filled d shell, where ωB97X-D3(BJ) finds that lower. Those states were tested for stability only in that functional, from which the others start. The d⁰ molecules of Cr, Ru and Os were tested too, unless a doubt says otherwise, but are taken as open shells only where all four functionals prefer that by 8 kJ/mol or more, since exact exchange favours it. Other singlet molecules are restricted and untested. r²SCAN has no exact exchange, and usually puts barriers too low. Spin–orbit coupling is left out, but for the levels of free O, OH and halogen atoms, which are from separate first-order PBE0 runs in our DFT code.", "thermal_terms": "Ideal gases at 1 bar, of rigid rotors with unscaled harmonic vibrations, each in one conformer. The entropy of modes under about 100 cm⁻¹ is damped by Grimme's formula. All the methods share these terms.", "rates": "Transition-state theory from the free reactants over each saddle, with Eckart's tunnelling. That is in series with their meeting, as hard spheres 5 Å across, and with the products' parting, by detailed balance with such a meeting (or for a single product, with its falling apart at kT/h). They're forward rates, in the limit of high pressure, with any complex in a steady state. An error of 10 kJ/mol changes one eightfold at 300 °C. The shared entropies' error can be tenfold too, and isn't in the spread."}, "known_errors": ["Against measurements on small molecules, ωB97M-V missed three of our five marks. Its reaction enthalpies are off by 7 kJ/mol on average (8%) in 27 cases with no transition metal, which passed, and by 20 (24%) in 14 with one, which missed. Its 16 rates of abstraction are off threefold on average, which passed. Its 12 other rates are off twentyfold, and their changes between like cases by 106%, which missed. The worst are its only two of transition metals: Ti(NMe2)4 with NH3 is ten million times too slow, for no known reason, and Fe(CO)4 with H2, which changes spin, 20,000 times too fast. Its 20 activation energies are off by 7 kJ/mol (42%), which missed. In that order CCSD(T), which lacks that Ti case, is off by 6%, 16%, elevenfold, eightfold and 21%. Four more cases have no calculated rate. Nearly all the rates are of silanes and germanes, and none is of Mo, W, Ru, Rh or Ir, nor of an exchange between centres, a silylation, an addition to an oxo or a transfer of O.", "In 47 random cases with a rate, most of them small, a separate search from other random starts gave one over ten times higher in 1 (2%), by 300,000 times, and over ten times lower in 2.", "DFT refines only the potential's lowest saddle for a stage, unless that fails. ", "No site's model was checked against a measurement on a surface. So a small difference between two sites may be chance."], "molecules": {"Ru(cymene)": {"repeated": "So it was repeated in ωB97X-V, which gave any structure and vibrations here. ", "spin": "triplet", "other_spins_over_it_kJ_mol": {"singlet, as one determinant that mixes spins (⟨S²⟩ is 1.01 in ωB97M-V), so the pure spin's gap can be twice this": {"ωB97M-V": 33.0, "PW6B95-D3(BJ)": 28.9, "PBE0-D3(BJ)": 31.7, "r²SCAN-D4": 36.2}}, "charges_e": ["Ru +0.19"], "dipole_D": 0.45, "symmetry_number": 1}, "Si(OH)4": {"spin": "singlet", "reacting_bonds": ["H–O 0.96 Å, order 0.94"], "dipole_D": 0.01, "symmetry_number": 2}, "RuH(OSi(OH)3)(cymene)": {"search": "This form is from a further search, which drew its ligands' loose donor atoms to the metal. It's 21 kJ/mol under the first search's in ωB97M-V, from which the path was sought.", "spin": "singlet", "reacting_bonds": ["Ru–H 1.60 Å, order 0.88", "Ru–O 2.09 Å, order 0.48"], "charges_e": ["Ru +0.37"], "dipole_D": 5.68, "symmetry_number": 1}}, "the_parted_bond_in_the_product": "H–O 2.55 Å, order 0.00", "reaction_enthalpy_at_298_K_kJ_mol": {"ωB97M-V": -199.5, "PW6B95-D3(BJ)": -197.5, "PBE0-D3(BJ)": -192.9, "r²SCAN-D4": -228.8, "range": "35.9 kJ/mol, 18% of their mean size", "signs": "agree"}, "of_which_zero_point_kJ_mol": 8.0, "reaction_entropy_at_298_K_J_mol_K": -218.4, "ωB97M-V_reaction_free_energy_at_1_bar_kJ_mol": {"100 °C": -117.2, "200 °C": -94.2, "300 °C": -71.0, "400 °C": -47.9}, "paths": [{"whole_spin": "singlet", "tries": 112, "path": "The lowest found. A lower one may exist.", "stages": [{"saddle_between": "the reactants' complex and the product, by descents on the potential, whose saddle is like this one", "imaginary_mode_cm-1": "1084i", "enthalpy_over_the_free_reactants_at_298_K_kJ_mol": {"ωB97M-V": -32.9, "PW6B95-D3(BJ)": -37.3, "PBE0-D3(BJ)": -31.9, "r²SCAN-D4": -59.1, "range": "27.2 kJ/mol, 67% of their mean size", "signs": "agree"}, "of_which_zero_point_kJ_mol": -1.7, "entropy_at_298_K_J_mol_K": -213.0, "parting": ["H–O 1.18 Å, order 0.48"], "forming": ["Ru–H 1.73 Å, order 0.48", "Ru–O 2.25 Å, order 0.27"], "other_bonds_between_the_two": ["Ru–Si 2.68 Å, order 0.12", "Ru–O 2.27 Å, order 0.26"], "charge_on_the_first_reactants_atoms_e": 0.12, "structure_Å": "Ru 0.00 0.00 0.00; C 0.93 -2.18 2.31; H 1.83 -2.63 2.77; H 0.42 -1.58 3.08; H 0.25 -3.00 2.02; C 1.30 -1.33 1.12; C 1.19 -1.83 -0.20; H 0.86 -2.86 -0.37; C 1.41 -0.94 -1.29; H 1.24 -1.27 -2.31; C 1.81 0.42 -1.05; C 2.00 1.34 -2.25; H 1.45 0.89 -3.08; C 1.41 2.74 -2.02; H 1.51 3.35 -2.93; H 0.34 2.67 -1.77; H 1.93 3.28 -1.21; C 3.48 1.41 -2.63; H 4.08 1.86 -1.81; H 3.89 0.40 -2.82; H 3.63 2.02 -3.53; C 2.11 0.86 0.28; H 2.51 1.86 0.46; C 1.81 0.00 1.35; H 1.91 0.35 2.37; O -1.61 1.07 -1.14; H -1.41 -0.08 -1.01; Si -2.02 1.73 0.29; O -3.60 2.14 0.34; H -3.82 2.96 0.79; O -1.17 3.05 0.72; H -0.21 2.91 0.70; O -1.71 0.50 1.40; H -2.37 -0.20 1.45"}]}, {"whole_spin": "triplet", "tries": 224, "path": "The lowest found. A lower one may exist.", "stages": [{"saddle_between": "the reactants' complex and the product, by descents on the potential, whose saddle is like this one", "imaginary_mode_cm-1": "1251i", "enthalpy_over_the_free_reactants_at_298_K_kJ_mol": {"ωB97M-V": 18.0, "PW6B95-D3(BJ)": 16.2, "PBE0-D3(BJ)": 10.6, "r²SCAN-D4": -22.0, "range": "40.0 kJ/mol, 240% of their mean size", "signs": "differ"}, "of_which_zero_point_kJ_mol": -6.8, "entropy_at_298_K_J_mol_K": -179.6, "parting": ["H–O 1.36 Å, order 0.32"], "forming": ["Ru–H 1.64 Å, order 0.58", "Ru–O 2.13 Å, order 0.38"], "charge_on_the_first_reactants_atoms_e": 0.23, "spin_on_them": 1.82, "structure_Å": "Ru 0.00 0.00 0.00; C 0.38 1.80 -2.81; H -0.69 1.79 -3.05; H 0.59 2.74 -2.27; H 0.95 1.81 -3.75; C 0.75 0.60 -1.97; C 0.09 -0.65 -2.14; H -0.75 -0.72 -2.84; C 0.44 -1.79 -1.38; H -0.13 -2.71 -1.49; C 1.47 -1.70 -0.40; C 1.81 -2.92 0.44; H 0.94 -3.59 0.39; C 2.03 -2.57 1.92; H 2.18 -3.49 2.51; H 2.93 -1.95 2.06; H 1.16 -2.03 2.32; C 3.03 -3.65 -0.15; H 2.85 -3.93 -1.20; H 3.25 -4.57 0.41; H 3.92 -3.01 -0.13; C 2.20 -0.48 -0.30; H 3.00 -0.40 0.44; C 1.85 0.66 -1.06; H 2.41 1.59 -0.94; O -1.90 -0.14 0.96; H -1.60 0.23 -0.31; Si -2.52 -1.64 0.98; O -3.80 -1.67 2.02; H -4.29 -0.84 2.10; O -2.94 -2.02 -0.56; H -3.31 -2.90 -0.68; O -1.53 -2.84 1.51; H -1.54 -2.98 2.46"}], "lowest_complexes_found": [{"what": "the reactants' complex", "enthalpy_over_the_free_reactants_at_298_K_kJ_mol": {"ωB97M-V": -73.1, "PW6B95-D3(BJ)": -71.7, "PBE0-D3(BJ)": -72.2, "r²SCAN-D4": -86.3, "range": "14.6 kJ/mol, 19% of their mean size", "signs": "agree"}, "entropy_at_298_K_J_mol_K": -182.8, "parting": ["H–O 0.96 Å, order 0.93"], "forming": ["Ru–H 2.80 Å, order 0.00", "Ru–O 2.28 Å, order 0.21"], "charge_on_the_first_reactants_atoms_e": 0.01, "spin_on_them": 1.93}]}], "rates": {"whole_spin": "singlet", "°C": [100, 200, 300, 400], "log10_rate_constant_cm3_per_molecule_and_s": {"ωB97M-V": [-13.0, -13.9, -14.5, -14.9], "PW6B95-D3(BJ)": [-12.4, -13.5, -14.1, -14.5], "PBE0-D3(BJ)": [-13.2, -14.0, -14.6, -14.9], "r²SCAN-D4": [-9.8, -11.1, -12.1, -12.8], "range": [3.4, 2.9, 2.5, 2.1]}, "ωB97M-V_log10_chance_per_collision": [-3.5, -4.4, -5.0, -5.4], "ωB97M-V_limited_at_300_°C_by": "a saddle", "ωB97M-V_tunnelling_factor_at_the_highest_saddle": [1.0, 1.0, 1.0, 1.0]}, "doubts": ["Some of these results are doubtful; see the notes after them."], "notes_on_the_results": {"doubts": ["In the product the new group has bent back and binds the metal again (Ru–O 2.20 Å, order 0.31), which lowers its enthalpy and entropy. A surface may not allow that, unless it's by a neighbouring group of the site itself.", "The highest saddle is also held by another of the model's groups (Ru–O 2.27 Å, order 0.26). Unless that is a neighbouring group of the site itself, a surface may not offer it, so the saddle may lie too low.", "The rate is the singlet path's, which the reactants in their lowest spins can reach only by a change of spin. That crossing wasn't calculated, and can make it far slower.", "The triplet path, which the reactants enter with no crossing, gives a log10 rate constant of -17.3 at 300 °C in ωB97M-V, which is what would remain if they never crossed on the way in.", "Its highest saddle lies below the free reactants in electronic energy, where transition-state theory overstates the rate. No barrier was sought on the way into the complex before it."]}, "run_times": ["search over shapes, conformers and spins, with the learned potential OrbMol-v2, 2 runs (25 to 34 atoms): 196 to 298 s each on 16 vCPUs (AMD EPYC).", "ωB97X-D3(BJ) relaxations and vibrations, and single points in four functionals, in PySCF (25 atoms): 4,987 s on 16 vCPUs (AMD EPYC).", "search over shapes, conformers and spins, with the learned potential OrbMol-v2 (9 atoms): 23 s on 4 vCPUs (Intel Xeon).", "ωB97X-D3(BJ) relaxations and vibrations, and single points in four functionals, in PySCF (9 atoms): 128 s on 8 vCPUs (AMD EPYC).", "ωB97X-D3(BJ) relaxations and vibrations, and single points in four functionals, in PySCF, 3 runs (34 atoms): 5,289 to 6,472 s each on 32 vCPUs (AMD EPYC).", "search for a reaction's path, with the learned potential OrbMol-v2, 3 runs (34 atoms): 1,028 to 1,630 s each on 16 vCPUs (AMD EPYC, Intel Xeon).", "ωB97X-D3(BJ) saddle search and vibrations, and single points in four functionals, in PySCF, 2 runs (34 atoms): 4,126 to 6,671 s each on 32 vCPUs (AMD EPYC, Intel Xeon).", "ωB97X-D3(BJ) relaxation of a complex, its vibrations, and single points in four functionals, in PySCF (34 atoms): 8,456 s on 32 vCPUs (AMD EPYC).", "ωB97X-V relaxations and vibrations, and single points in four functionals, in PySCF (25 atoms): 3,333 s on 32 vCPUs (Intel Xeon).", "search for forms with a further donor on the metal, with the learned potential OrbMol-v2 (34 atoms): 228 s on 8 vCPUs (AMD EPYC)."]}